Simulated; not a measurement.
{"series": "Local modes of Si_Ge–H_i(+1) across hosts", "what_changes": "the host", "about": "These values are gathered from the members' own records, and the series may have further members that aren't given here. A pair of members is compared in the methods that have both. The methods disagree on it if two put it in opposite orders, each by more than any stated margin, and it's otherwise too close to tell if one is within that margin. Signs are counted likewise. A percentage is null where the mean size is within the margin. Agreement between methods doesn't show that they're right.", "quantities": [{"quantity": "the harmonic wavenumber of the highest local vibrational mode of the defect's light atoms and their neighbours, in cm⁻¹", "methods_and_checks": ["Plane-wave PAW DFT in VASP, by finite displacements, in cells of 64 to 224 sites. Each method relaxes the defect itself, on one fixed lattice. A mode counts as local only outside the host's phonon bands, so a defect with none may still vibrate faster than one whose mode lies in a gap between them. Another method's value is for the mode that is highest in r²SCAN, though it may not be that method's own highest. It's r²SCAN's value times their ratio, which may be from a smaller cell or fewer k-points. A small v is a vacancy. For modes of H, r²SCAN passed a check against 43 measured lines, mostly stretches, in Si, Ge, III–V and II–VI compounds and oxides. Taking the anharmonic fundamental where one is given, it was 3.3% off on average and 12% at worst, and its changes between defects in one host were 15% off, with the right sign in all 61 that were over 3%. Ten of those stretches have only a harmonic value, which was 5% too high on average. With the same anharmonic shifts, HSE06 was about 4% off (mostly too high), PBEsol 6% (mostly too low) and RPBE 3%."], "members": [{"member": "germanium", "note": "In r²SCAN it lies 562% above the host's phonon bands. The light atom with the largest share is H (99%), which is nearest to Si at 1.57 Å and Ge at 1.69 Å.", "r²SCAN": 1964.0, "HSE06": 2004.0, "PBEsol": 1890.0, "RPBE": 1938.0}, {"member": "rutile GeO₂", "note": "In r²SCAN it lies 286% above the host's phonon bands. The light atom with the largest share is H (94%), which is nearest to O at 0.99 Å.", "r²SCAN": 3334.0, "HSE06": 3422.0, "PBEsol": 3011.0, "RPBE": 3171.0}], "agreement": {"margin": 10.0, "all methods": {"on_each_member's_sign": {"agree": 2, "disagree": 0}, "on_each_pair's_order": {"agree": 1, "disagree": 0}}, "HSE06 against r²SCAN": {"on_each_member's_sign": {"agree": 2, "disagree": 0}, "on_each_pair's_order": {"agree": 1, "disagree": 0}, "mean_difference": 64.0, "mean_absolute_difference_as_percent_of_the_mean_size": 2.4, "mean_absolute_difference_in_changes_between_members_as_percent_of_their_mean_size": 3.5}, "PBEsol against r²SCAN": {"on_each_member's_sign": {"agree": 2, "disagree": 0}, "on_each_pair's_order": {"agree": 1, "disagree": 0}, "mean_difference": -198.0, "mean_absolute_difference_as_percent_of_the_mean_size": 7.5, "mean_absolute_difference_in_changes_between_members_as_percent_of_their_mean_size": 18.2}, "RPBE against r²SCAN": {"on_each_member's_sign": {"agree": 2, "disagree": 0}, "on_each_pair's_order": {"agree": 1, "disagree": 0}, "mean_difference": -94.5, "mean_absolute_difference_as_percent_of_the_mean_size": 3.6, "mean_absolute_difference_in_changes_between_members_as_percent_of_their_mean_size": 10.0}}}]}